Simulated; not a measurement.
{"title": "Ordered monolayers of R–C≡CH (R = phenyl) on bare Cu(111)", "method": "Plane-wave PAW DFT in VASP 6.6.1, at 0 K with no vibrations. rev-vdW-DF2 relaxed the structures, and r²SCAN+rVV10, optB88-vdW and BEEF-vdW are single points on those. The three vdW-DFs use VASP's recommended PAW datasets at 500 eV, and r²SCAN+rVV10 harder ones at 600 eV. The single points have real-space projectors, a dipole correction and on a metal a finer mesh of k-points than the relaxations. Smearing is Gaussian, of 0.15 eV on a metal and otherwise 0.03, and energies are extrapolated to none. At each density, rigid molecules with extended chains were packed from random starts, the learned potential PET-MAD-S with D3 relaxed and varied the best of those, and DFT relaxed the lowest few. The free molecule is the lowest of up to four conformers, with its chain extended.", "known_errors": "This kind of calculation missed our marks against measured monolayers, each of which was compared at its measured density, or else at the one with the lowest energy per molecule. For 33 layers the change of work function was off by 0.5 to 0.6 eV (69 to 87%, by the functional), mostly too negative, which is about as poor as guessing one value. Only 8 of those were measured from a clean face, and there rev-vdW-DF2 was off by 0.4 eV (56%). The tilts of 22 were off by 23° (109%), mostly too large. The thicknesses of 13 were off by 18%, and the densities of 18 by 19%, both mostly too small. The energies are unchecked. A second, harder search of 55 random layers found a packing over 0.1 eV lower for 3 of them, by up to 0.3 eV (16%). It moved their changes of work function, which depend strongly on the packing, by about 0.14 eV (12%) on average, and by up to 1.6 eV. Finer k-points moved 16 layers' energies by at most 0.02 eV (0.3% on average). The layer is a perfect crystal with at most three molecules in its cell, on a flat face. So small a cell can space the heads unevenly, which overstates a layer's crowding. A real layer has disordered chains, domains and pinholes, and may rebuild the face, as thiolates do on Cu, Ag and Au by binding adatoms. The search started from the stated form of the head, with acidic protons free to move, so another form may be lower. No barrier to forming the layer, or to its falling apart, was calculated. The energies leave out the entropy that a gas loses on binding, and any solvent, so they don't by themselves say which density forms. ", "face": {"name": "bare Cu(111)", "made": "The slab was cut from the bulk crystal, with 4 atomic layers. The lowest 2 are held at the bulk's places. It keeps the lattice constants of r²SCAN+rVV10, and was relaxed again in each layer's own cell."}, "molecule": {"formula": "C₈H₆", "smiles": "C#Cc1ccccc1", "R": "phenyl"}, "equation": "R–C≡CH → RCC* + ½ H₂", "notation": "* marks what is on the face, and a negative energy is downhill from the clean face and the gas. A tilt is from the face's normal, and the thickness runs from the clean face's highest atom to each molecule's highest, both other than H, and is averaged over the cell's molecules. The change of work function is that of the vacuum level over the face, against that under the slab.", "layers": [{"molecules_per_nm²": 5.21, "area_per_molecule_Å²": 19.2, "molecules_in_the_cell": 2, "k_points": "7×7", "energy_of_the_equation_per_molecule_eV": {"rev-vdW-DF2": -0.96, "r²SCAN+rVV10": -1.25, "optB88-vdW": -1.06, "BEEF-vdW": -0.39}, "energy_per_area_in_rev-vdW-DF2_eV_per_nm²": -5.0, "change_of_work_function_eV": {"rev-vdW-DF2": -1.84, "r²SCAN+rVV10": -1.92, "optB88-vdW": -1.76, "BEEF-vdW": -1.69}, "work_function_of_the_clean_slab_eV": {"rev-vdW-DF2": 5.08, "r²SCAN+rVV10": 4.97, "optB88-vdW": 5.08, "BEEF-vdW": 4.99}, "tilt_of_each_tail_degrees": [41, 11], "thickness_Å": 6.3, "each_molecule's_bonds_to_the_face_Å": ["C–Cu 1.96, C–Cu 2.06, C–Cu 2.09, C–Cu 2.48", "C–Cu 2.02, C–Cu 2.03, C–Cu 2.05"], "packings_relaxed_with_the_potential": 66, "DFT's_other_packings_above_it_eV_per_molecule": [0.13, 0.14]}, {"molecules_per_nm²": 4.55, "area_per_molecule_Å²": 22.0, "molecules_in_the_cell": 2, "k_points": "6×6", "energy_of_the_equation_per_molecule_eV": {"rev-vdW-DF2": -1.05, "r²SCAN+rVV10": -1.33, "optB88-vdW": -1.15, "BEEF-vdW": -0.57}, "energy_per_area_in_rev-vdW-DF2_eV_per_nm²": -4.8, "change_of_work_function_eV": {"rev-vdW-DF2": -1.8, "r²SCAN+rVV10": -1.88, "optB88-vdW": -1.72, "BEEF-vdW": -1.64}, "work_function_of_the_clean_slab_eV": {"rev-vdW-DF2": 5.07, "r²SCAN+rVV10": 4.96, "optB88-vdW": 5.09, "BEEF-vdW": 4.99}, "tilt_of_each_tail_degrees": [35, 33], "thickness_Å": 6.1, "each_molecule's_bonds_to_the_face_Å": ["C–Cu 1.98, C–Cu 2.04, C–Cu 2.07", "C–Cu 2.00, C–Cu 2.01, C–Cu 2.08"], "packings_relaxed_with_the_potential": 63, "DFT's_other_packings_above_it_eV_per_molecule": [0.0, 0.01]}, {"molecules_per_nm²": 3.64, "area_per_molecule_Å²": 27.4, "molecules_in_the_cell": 1, "k_points": "7×10", "energy_of_the_equation_per_molecule_eV": {"rev-vdW-DF2": -1.04, "r²SCAN+rVV10": -1.33, "optB88-vdW": -1.11, "BEEF-vdW": -0.63}, "energy_per_area_in_rev-vdW-DF2_eV_per_nm²": -3.8, "change_of_work_function_eV": {"rev-vdW-DF2": -1.57, "r²SCAN+rVV10": -1.64, "optB88-vdW": -1.5, "BEEF-vdW": -1.43}, "work_function_of_the_clean_slab_eV": {"rev-vdW-DF2": 5.07, "r²SCAN+rVV10": 4.95, "optB88-vdW": 5.08, "BEEF-vdW": 4.98}, "tilt_of_each_tail_degrees": [42], "thickness_Å": 5.6, "each_molecule's_bonds_to_the_face_Å": ["C–Cu 1.99, C–Cu 2.03, C–Cu 2.08, C–Cu 2.48"], "packings_relaxed_with_the_potential": 52, "DFT's_other_packings_above_it_eV_per_molecule": [0.0, 0.04]}], "between_the_densities": {"molecules_per_nm²_with_the_lowest_energy_per_molecule": {"rev-vdW-DF2": 4.55, "r²SCAN+rVV10": 4.55, "optB88-vdW": 4.55, "BEEF-vdW": 3.64}, "one_density_is_within_0.05_eV_of_the_lowest_in_every_method": true, "energy_of_each_added_molecule_eV": {"from 3.64 to 4.55 per nm²": {"rev-vdW-DF2": -1.1, "r²SCAN+rVV10": -1.4, "optB88-vdW": -1.3, "BEEF-vdW": -0.4}, "from 4.55 to 5.21 per nm²": {"rev-vdW-DF2": -0.4, "r²SCAN+rVV10": -0.7, "optB88-vdW": -0.4, "BEEF-vdW": 0.9}}, "note": "An added molecule's energy is a small difference between two layers, which magnifies their errors several times."}, "structure_of_one_layer": {"molecules_per_nm²": 4.55, "cell_Å": [[-5.035, 4.36, 0.0], [-5.035, -4.36, 0.0], [0.0, 0.0, 30.0]], "atoms_Å": ["Cu -1.26 -0.73 1.00 held", "Cu -5.04 2.91 3.06 held", "Cu -3.78 2.16 5.12", "Cu -2.53 1.41 7.15", "Cu -5.04 -2.91 1.00 held", "Cu -8.81 0.73 3.06 held", "Cu -7.55 -0.05 5.17", "Cu -6.32 -0.76 7.26", "Cu -5.04 1.45 1.00 held", "Cu -3.78 0.73 3.06 held", "Cu -2.51 -0.05 5.18", "Cu -1.26 -0.77 7.31", "Cu -8.81 -0.73 1.00 held", "Cu -7.55 -1.45 3.06 held", "Cu -6.29 -2.20 5.11", "Cu -5.06 -2.92 7.28", "Cu -7.55 1.45 1.00 held", "Cu -6.29 0.73 3.06 held", "Cu -5.03 -0.00 5.16", "Cu -3.74 -0.74 7.26", "Cu -2.52 1.45 1.00 held", "Cu -1.26 0.73 3.06 held", "Cu -0.00 -0.00 5.17", "Cu -8.78 -0.74 7.25", "Cu -6.29 -0.73 1.00 held", "Cu -5.04 -1.45 3.06 held", "Cu -3.79 -2.20 5.12", "Cu -7.57 1.42 7.14", "Cu -3.78 -0.73 1.00 held", "Cu -2.52 -1.45 3.06 held", "Cu -6.29 2.16 5.11", "Cu -5.06 1.42 7.25", "C -5.01 2.80 8.67", "C -4.43 3.18 9.72", "C -3.81 3.69 10.88", "C -2.94 4.81 10.78", "C -2.39 5.37 11.93", "C -2.66 4.82 13.18", "C -3.48 3.69 13.29", "C -4.05 3.13 12.15", "H -2.73 5.24 9.80", "H -1.75 6.25 11.83", "H -2.23 5.27 14.08", "H -3.68 3.25 14.27", "H -4.68 2.24 12.23", "C -5.08 -1.47 8.67", "C -4.58 -1.02 9.73", "C -3.96 -0.57 10.91", "C -4.57 -0.78 12.18", "C -3.90 -0.42 13.34", "C -2.62 0.16 13.28", "C -2.03 0.40 12.03", "C -2.69 0.05 10.86", "H -5.56 -1.24 12.22", "H -4.37 -0.60 14.31", "H -2.09 0.42 14.19", "H -1.04 0.86 11.97", "H -2.23 0.24 9.88"]}, "run_times": ["rev-vdW-DF2 relaxation of a molecule in VASP, with the learned potential PET-MAD-S choosing the steps (14 atoms): 182 s on 32 vCPUs (AMD EPYC).", "single points of a molecule in VASP, in rev-vdW-DF2, optB88-vdW, BEEF-vdW (14 atoms): 249 s on 32 vCPUs (AMD EPYC).", "single points of a molecule in VASP, in r²SCAN+rVV10 (14 atoms): 200 s on 32 vCPUs (AMD EPYC).", "rev-vdW-DF2 relaxation of a molecule in VASP, with the learned potential PET-MAD-S choosing the steps (2 atoms): 160 s on 8 vCPUs (AMD EPYC).", "single points of a molecule in VASP, in rev-vdW-DF2, optB88-vdW, BEEF-vdW (2 atoms): 206 s on 8 vCPUs (AMD EPYC).", "single points of a molecule in VASP, in r²SCAN+rVV10 (2 atoms): 183 s on 8 vCPUs (AMD EPYC).", "search over packings with the learned potential PET-MAD-S and D3, 2 runs (54 to 58 atoms): 270 to 272 s each on 32 vCPUs (AMD EPYC, Intel Xeon).", "rev-vdW-DF2 relaxation in VASP, with the learned potential PET-MAD-S choosing the steps, 6 runs (54 to 58 atoms): 762 to 2,279 s each on 32 vCPUs (AMD EPYC).", "rev-vdW-DF2 relaxation in VASP, with the learned potential PET-MAD-S choosing the steps, 12 runs (20 to 33 atoms): 655 to 2,287 s each on 16 vCPUs (AMD EPYC, Intel Xeon).", "single points in VASP, in rev-vdW-DF2, optB88-vdW, BEEF-vdW, 5 runs (54 to 58 atoms): 1,736 to 2,334 s each on 32 vCPUs (AMD EPYC, Intel Xeon).", "single points in VASP, in rev-vdW-DF2, optB88-vdW, BEEF-vdW, 7 runs (20 to 33 atoms): 1,388 to 3,294 s each on 16 vCPUs (AMD EPYC).", "single points in VASP, in r²SCAN+rVV10, 6 runs (20 to 58 atoms): 1,157 to 2,648 s each on 32 vCPUs (AMD EPYC).", "single points in VASP, in rev-vdW-DF2, with spin, 2 runs (54 to 58 atoms): 661 to 694 s each on 32 vCPUs (AMD EPYC, Intel Xeon).", "search over packings with the learned potential PET-MAD-S and D3 (33 atoms): 119 s on 16 vCPUs (AMD EPYC).", "single points in VASP, in rev-vdW-DF2, with spin (33 atoms): 797 s on 16 vCPUs (AMD EPYC)."]}